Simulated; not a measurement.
{"material": "Pm-3m Ti₃AlC(111) on R-3c Cr₂O₃(0001)", "family": "metals on semiconductors and insulators", "design": {"substrate": "Cr2O3", "film": "Ti3AlC", "fit": 1}, "method": "One abrupt interface between two stoichiometric slabs in vacuum, at 0 K, with the film strained to the substrate. Indices are on the axes of each space group's standard setting. Each crystal was relaxed beforehand in r²SCAN+rVV10 in VASP. The learned potential PET-MAD ranked its faces and endings, and with D3 chose the arrangement, and but for magnetic metals and some other magnets set the film's thinning and inner displacements and each slab's far face, which DFT holds as they are. r²SCAN+rVV10 in our DFT code (PAW, 480 eV, dipole correction) relaxed up to 6 Å on each side of the interface, and the same atoms of each slab alone, for up to three pairs of endings. The values are those of the pair with the highest work of separation less the cost of its two cuts, which is the potential's less what the bare slabs gain in DFT. Band edges are those of the unstrained bulk crystals in HSE06, plus any spin–orbit shift from r²SCAN in VASP, lined up by the atoms' potentials in each slab's middle, and followed to the interface along any field there.", "check_against_measurements": {"summary": "The barriers were compared with published measurements on 249 pairs, whatever face was measured and with a pair's two barriers related by its measured gap, and were 0.45 eV off for electrons and 0.53 for holes (root mean square), with the largest misses on wide gaps. Their differences between two substrates under one metal beat predicting none, though for electrons only narrowly without the gaps of over 5 eV, but those between two metals on one substrate didn't: they were 0.44 eV off against 0.38, though 70% of those measured at 0.2 eV or more had the right sign. The works were compared with those of 62 pairs, mostly from liquid drops on ceramics or glass and then raised by 28% (the median by which the solid metals' calculated surface energies exceed their liquids' measured surface tensions), and were 0.76 J/m² too high on average, most of all on nitrides, SiC and diamond, and their differences were worse than predicting none (1.04 against 0.54 J/m²). The dipole is unchecked. Where two metals' barriers were calculated to differ by 0.65 eV or more, the measured difference was typically a third of that, so a ranking of metals is the calculation's, and may not hold in real contacts. The 25 electron barriers that were calculated at 0.6 eV or less, with 1.5 eV or more for holes, were 0.5 eV too low on average. About a fifth of the library was added after this comparison: most of its magnets, ordered alloys and semimetals, every crystal of over 24 atoms, and those with Pr, Nd or a noble gas. Eleven electron barriers with those metals, seven of them Cr's, were then 0.77 eV off, or 0.43 without Cr on BN, which was 2.2 eV too low. Three more were stopped unfinished.", "properties": {"electron barrier": {"bar": "missed, with an error in a change of substrate of 0.63 eV, against a bar of 0.40 and 1.31 for predicting no change", "least_change_taken_as_resolved": "0.65 eV"}, "hole barrier": {"bar": "missed, with an error in a change of substrate of 0.80 eV, against a bar of 0.40 and 1.71 for predicting no change", "least_change_taken_as_resolved": "0.8 eV"}}, "failed": {"a barrier's change between two metals on one substrate": "an error of 0.44 eV, against a bar of 0.40 and 0.38 for predicting no change", "work of separation": "an error in a change of 1.04 J/m², against a bar of 0.45 and 0.54 for predicting no change"}}, "known_limit": "Against measurements of liquid metals on crystals with a gap, this method's works of separation did worse than predicting no change. They are those of ideal, clean faces, and can be many times the measured ones, above all on diamond, SiC and nitrides. Our DFT code often warns that a k-mesh, which is shifted off Γ, lacks the crystal's symmetry. For 107 bulk crystals with that warning, the HSE06 gaps were within 0.1 eV of VASP's. Its effect on the slabs is untested.", "warnings": ["HSE06 can miss a magnet's gap by over 1 eV. It makes those of iron(III)'s and chromium(III)'s oxides too wide, and those of manganese(II)'s compounds too narrow.", "Nothing tests how far the two crystals would react in time, or whether this interface could be grown. Other faces, endings or oxygen contents can give very different values."], "caution": "Some of these results are doubtful; see the notes after them.", "substrate": {"formula": "Cr2O3", "space_group": "R-3c", "lattice_lengths_A": [4.943, 4.943, 13.626], "face": "(0001)", "cells_in_the_ending": 1, "outer_planes_before_relaxing": "Cr, O₃ at 0.9 Å, Cr at 1.9 Å, Cr at 2.3 Å", "on_the_relaxed_bare_face": "each element's outermost atom lies at a depth of 0.0 Å for Cr and 0.4 Å for O", "space_group_note": "The group is that without the spins. The cell was relaxed in a magnetic order of lower symmetry.", "hse06_gap_eV": 4.54, "r2scan_rvv10_gap_without_spin_orbit_coupling_eV": 2.59, "spin_orbit_coupling_included": false, "bare_ionisation_energy_eV": 6.23, "bare_electron_affinity_eV": 1.69}, "film": {"formula": "Ti3AlC", "space_group": "Pm-3m", "lattice_lengths_A": [4.163, 4.163, 4.163], "face": "(111)", "cells_in_the_ending": 1, "outer_planes_before_relaxing": "Ti₃Al, C at 1.2 Å, Ti₃Al at 2.4 Å", "on_the_relaxed_bare_face": "each element's outermost atom lies at a depth of 0.0 Å for Al, 0.1 Å for Ti and 1.3 Å for C", "note": "The lattice lengths are the unstrained crystal's, and the bare levels the strained film's.", "bare_work_function_eV": 4.4}, "fit": "3 cells of Ti₃AlC(111) on 4 of Cr₂O₃(0001), with [1-21] along [1-210], in 84.6 Å² and 235 atoms; the film is strained by −3.0% and −3.0% in the plane and +2.7% along its normal", "values": {"electron_barrier_eV": 1.28, "hole_barrier_eV": 3.26, "work_of_separation_J_per_m2": 2.74, "shortest_distance_across_A": 2.08, "interface_dipole_eV": 1.43}, "standard_errors": {}, "definitions": {"electron_barrier_eV": "The substrate's conduction edge less the Fermi level.", "hole_barrier_eV": "The Fermi level less the substrate's valence edge.", "work_of_separation_J_per_m2": "The energy to part the interface into two relaxed slabs, with the film still strained.", "shortest_distance_across_A": "The shortest distance between an atom of the substrate and one of the film.", "interface_dipole_eV": "How far joining raises the film's levels against the substrate's, from where a common vacuum level puts them."}, "search": ["the learned potential PET-MAD, with D3's dispersion, relaxed 32 placings of 2 pairs of endings, and has a work of separation of 2.81 J/m² for this one", "Cr₂O₃ ends, before relaxing and in one cell of its face, in Cr, O₃ at 0.9 Å, Cr at 1.9 Å, Cr at 2.3 Å", "Ti₃AlC ends, before relaxing and in one cell of its face, in Ti₃Al, C at 1.2 Å, Ti₃Al at 2.4 Å", "the potential has no spin, and was given Ga in place of Cr"], "other_endings": ["1 more pair of endings gave no result in DFT"], "bonding": "shortest distance across 2.08 Å (Ti–O, the film's atom first); contacts within 1.17 times their covalent radii and 0.7 Å of both atoms' shortest: Ti–O 10.6 per nm² at 2.08–2.09 Å, Ti–Cr 10.6 per nm² at 2.55–2.57 Å, Al–Cr 3.5 per nm² at 2.59 Å", "magnetism": ["bulk Cr₂O₃ is antiferromagnetic, with 2.8 µB on Cr, which came lowest from 10 collinear starts in VASP's r²SCAN before it was relaxed, by 23 meV for each magnetic atom; longer and non-collinear orders weren't tried, and the real crystal's may differ", "in our DFT code's spheres, which differ from VASP's, its magnetic atoms nearest the interface have 1.0 to 1.9 µB on Cr, against 2.1 µB on Cr at the bare face; inside the slab they have 2.3 to 2.4 µB on Cr", "Cr₂O₃'s cells are counted as magnetic ones, and its slab's moments needn't cancel", "with spins started as in the bulk, the joined cell has 7.1 µB, and its parts 0.0"], "moments_of_the_structures_atoms_bohr_magnetons": [2.08, -0.05, -0.05, -0.05, -2.22, 2.36, 0.0, 0.0, 0.0, -2.3, 2.3, 0.0, 0.0, 0.0, -2.33, 2.36, -0.0, -0.0, -0.0, -2.34, 2.35, -0.0, -0.0, -0.0, -2.34, 2.35, 0.0, -0.0, 0.0, -2.34, 2.32, 0.01, 0.01, 0.01, -2.43, 2.2, 0.01, 0.01, 0.01, -1.92, 2.08, -0.05, -0.05, -0.05, -2.22, 2.36, 0.0, 0.0, 0.0, -2.3, 2.3, 0.0, 0.0, 0.0, -2.33, 2.36, -0.0, -0.0, -0.0, -2.34, 2.35, -0.0, -0.0, -0.0, -2.34, 2.35, -0.0, 0.0, 0.0, -2.34, 2.32, 0.01, 0.01, 0.01, -2.32, 2.19, 0.02, 0.02, 0.01, -1.87, 2.08, -0.05, -0.05, -0.05, -2.22, 2.36, 0.0, 0.0, 0.0, -2.3, 2.3, 0.0, 0.0, 0.0, -2.33, 2.36, -0.0, -0.0, -0.0, -2.34, 2.35, -0.0, -0.0, -0.0, -2.34, 2.35, 0.0, 0.0, -0.0, -2.35, 2.32, 0.01, 0.01, 0.01, -2.32, 2.28, 0.01, 0.02, 0.02, -1.84, 2.08, -0.05, -0.05, -0.05, -2.22, 2.36, 0.0, 0.0, 0.0, -2.3, 2.3, 0.0, 0.0, 0.0, -2.33, 2.36, -0.0, -0.0, -0.0, -2.34, 2.35, -0.0, -0.0, -0.0, -2.34, 2.35, 0.0, 0.0, 0.0, -2.34, 2.32, 0.01, 0.01, 0.01, -2.32, 2.2, 0.02, 0.01, 0.02, -0.99, -0.01, 0.06, -0.04, 0.02, -0.0, 0.0, 0.01, 0.05, 0.05, 0.0, -0.0, -0.06, -0.07, -0.05, 0.0, -0.0, 0.0, 0.01, 0.04, -0.01, -0.02, 0.31, 0.32, 0.32, 0.01, -0.01, 0.06, -0.02, 0.01, 0.01, 0.0, 0.01, 0.04, 0.01, -0.0, 0.0, -0.06, -0.05, -0.04, 0.0, -0.0, 0.01, -0.01, 0.03, -0.01, -0.02, 0.26, 0.27, 0.27, 0.01, -0.01, 0.0, 0.06, -0.03, -0.01, 0.0, 0.04, 0.01, 0.03, 0.0, 0.0, -0.07, -0.06, -0.05, 0.0, -0.0, 0.04, 0.03, -0.01, -0.01, -0.02, 0.27, 0.27, 0.28, 0.02], "structure": {"cell_A": [[9.886, 0.0, 0.0], [-4.943, 8.562, 0.0], [0.0, 0.0, 43.2]], "symbols": "Cr O O O Cr Cr O O O Cr Cr O O O Cr Cr O O O Cr Cr O O O Cr Cr O O O Cr Cr O O O Cr Cr O O O Cr Cr O O O Cr Cr O O O Cr Cr O O O Cr Cr O O O Cr Cr O O O Cr Cr O O O Cr Cr O O O Cr Cr O O O Cr Cr O O O Cr Cr O O O Cr Cr O O O Cr Cr O O O Cr Cr O O O Cr Cr O O O Cr Cr O O O Cr Cr O O O Cr Cr O O O Cr Cr O O O Cr Cr O O O Cr Cr O O O Cr Cr O O O Cr Cr O O O Cr Cr O O O Cr Cr O O O Cr C Ti Ti Ti Al C Ti Ti Ti Al C Ti Ti Ti Al C Ti Ti Ti Al C Ti Ti Ti Al C Ti Ti Ti Al C Ti Ti Ti Al C Ti Ti Ti Al C Ti Ti Ti Al C Ti Ti Ti Al C Ti Ti Ti Al C Ti Ti Ti Al C Ti Ti Ti Al C Ti Ti Ti Al C Ti Ti Ti Al", "substrate_atoms": 160, "positions_from_the_learned_potential_A": [[-0.0, 2.85, 6.96], [1.76, 2.92, 7.12], [4.12, 1.3, 7.12], [-0.94, 4.35, 7.12], [2.47, 1.43, 8.03], [2.47, 4.28, 8.37], [3.23, 2.75, 9.37], [3.24, 0.11, 9.37], [0.94, 1.42, 9.37], [-0.0, 2.85, 10.23], [2.47, 1.43, 10.8], [-0.76, 1.54, 11.64], [-0.76, 4.17, 11.64], [1.52, 2.85, 11.64], [2.47, 4.28, 12.59], [-0.0, 2.85, 12.97], [0.76, 1.32, 13.91], [3.23, 2.96, 13.91], [0.95, 4.28, 13.91], [2.47, 1.43, 14.86], [2.47, 4.28, 15.24], [1.71, 0.11, 16.19], [1.71, 2.74, 16.19], [3.99, 1.43, 16.19], [-0.0, 2.85, 17.13], [2.47, 1.43, 17.51], [0.76, 4.17, 18.46], [0.76, 1.54, 18.46], [-1.52, 2.85, 18.46], [2.47, 4.28, 19.23], [0.01, 2.86, 19.87], [1.74, 2.93, 20.73], [4.14, 1.3, 20.73], [-0.97, 4.28, 20.75], [2.47, 1.42, 21.71], [2.52, 4.27, 22.01], [3.19, 2.81, 23.08], [3.31, 0.11, 23.08], [0.92, 1.35, 23.08], [0.09, 2.99, 23.46], [-2.47, 7.14, 6.96], [-0.71, 7.2, 7.12], [1.64, 5.58, 7.12], [1.54, 0.07, 7.12], [-0.0, 5.71, 8.03], [4.94, 0.0, 8.37], [0.76, 7.03, 9.37], [0.77, 4.39, 9.37], [-1.53, 5.7, 9.37], [-2.47, 7.13, 10.23], [-0.0, 5.71, 10.8], [-3.23, 5.82, 11.64], [-3.23, 8.45, 11.64], [-0.95, 7.13, 11.64], [-0.0, 8.56, 12.59], [-2.47, 7.13, 12.97], [-1.71, 5.6, 13.91], [0.76, 7.24, 13.91], [-1.52, 8.56, 13.91], [-0.0, 5.71, 14.86], [-0.0, 8.56, 15.24], [-0.76, 4.39, 16.19], [-0.76, 7.02, 16.19], [1.52, 5.71, 16.19], [-2.47, 7.13, 17.13], [-0.0, 5.71, 17.51], [-1.71, 8.45, 18.46], [-1.71, 5.82, 18.46], [-3.99, 7.13, 18.46], [0.0, 8.56, 19.23], [-2.49, 7.14, 19.87], [-0.78, 7.21, 20.76], [1.74, 5.61, 20.7], [1.53, 0.04, 20.73], [0.01, 5.7, 21.61], [-0.03, 8.53, 22.01], [0.66, 7.08, 23.04], [0.84, 4.47, 22.79], [-1.58, 5.64, 23.12], [-2.64, 7.14, 23.47], [4.94, 2.85, 6.96], [6.7, 2.92, 7.12], [9.06, 1.3, 7.12], [4.01, 4.35, 7.12], [7.41, 1.43, 8.03], [7.41, 4.28, 8.37], [8.17, 2.75, 9.37], [8.18, 0.11, 9.37], [5.89, 1.42, 9.37], [4.94, 2.85, 10.23], [7.41, 1.43, 10.8], [4.18, 1.54, 11.64], [4.18, 4.17, 11.64], [6.46, 2.85, 11.64], [7.41, 4.28, 12.59], [4.94, 2.85, 12.97], [5.7, 1.32, 13.91], [8.17, 2.96, 13.91], [5.89, 4.28, 13.91], [7.41, 1.43, 14.86], [7.41, 4.28, 15.24], [6.65, 0.11, 16.19], [6.65, 2.74, 16.19], [8.94, 1.43, 16.19], [4.94, 2.85, 17.13], [7.41, 1.43, 17.51], [5.7, 4.17, 18.46], [5.7, 1.54, 18.46], [3.42, 2.85, 18.46], [-2.47, 4.28, 19.26], [4.94, 2.84, 19.87], [6.66, 2.98, 20.74], [-0.78, 1.35, 20.76], [4.03, 4.28, 20.76], [7.4, 1.42, 21.61], [7.41, 4.28, 22.08], [8.14, 2.83, 23.12], [8.28, 0.16, 23.04], [5.92, 1.31, 22.79], [5.03, 2.7, 23.46], [2.47, 7.14, 6.96], [4.23, 7.2, 7.12], [6.59, 5.58, 7.12], [6.48, 0.07, 7.12], [4.94, 5.71, 8.03], [9.89, 0.0, 8.37], [5.7, 7.03, 9.37], [5.71, 4.39, 9.37], [3.42, 5.7, 9.37], [2.47, 7.13, 10.23], [4.94, 5.71, 10.8], [1.71, 5.82, 11.64], [1.71, 8.45, 11.64], [3.99, 7.13, 11.64], [4.94, 8.56, 12.59], [2.47, 7.13, 12.97], [3.23, 5.6, 13.91], [5.7, 7.24, 13.91], [3.42, 8.56, 13.91], [4.94, 5.71, 14.86], [4.94, 8.56, 15.24], [4.18, 4.39, 16.19], [4.18, 7.02, 16.19], [6.46, 5.71, 16.19], [2.47, 7.13, 17.13], [4.94, 5.71, 17.51], [3.23, 8.45, 18.46], [3.23, 5.82, 18.46], [0.95, 7.13, 18.46], [4.94, 8.56, 19.23], [2.47, 7.13, 19.84], [4.16, 7.26, 20.7], [6.66, 5.58, 20.74], [1.52, 8.53, 20.7], [4.95, 5.72, 21.61], [-0.01, 0.04, 22.01], [5.6, 7.06, 22.79], [5.79, 4.37, 23.12], [3.42, 5.59, 23.05], [2.47, 7.13, 23.33], [5.76, 7.13, 36.24], [4.95, 2.83, 35.19], [2.44, 4.27, 35.19], [4.95, 5.73, 35.19], [2.47, 7.13, 34.99], [4.12, 4.28, 33.92], [3.29, 5.7, 32.66], [5.76, 4.28, 32.66], [3.29, 8.56, 32.66], [5.76, 7.13, 32.65], [2.47, 7.13, 31.43], [1.64, 8.56, 30.21], [4.12, 7.13, 30.21], [1.64, 5.7, 30.21], [4.12, 4.28, 30.21], [5.76, 7.13, 28.99], [4.93, 2.87, 27.81], [2.48, 4.28, 27.77], [4.94, 5.7, 27.76], [2.47, 7.13, 27.66], [4.13, 4.25, 26.49], [3.33, 5.68, 25.24], [0.78, 7.11, 25.24], [8.24, 0.04, 25.24], [-4.09, 7.14, 25.56], [5.76, 1.42, 36.24], [0.01, 5.68, 35.19], [-2.5, 7.13, 35.19], [4.95, 0.02, 35.19], [2.47, 1.42, 34.99], [-0.83, 7.13, 33.92], [-1.65, 8.56, 32.66], [0.82, 7.13, 32.66], [3.29, 2.85, 32.66], [5.76, 1.42, 32.65], [2.47, 1.42, 31.43], [1.64, 2.85, 30.21], [4.12, 1.42, 30.21], [-3.3, 8.56, 30.21], [-0.83, 7.13, 30.21], [5.77, 1.42, 28.99], [0.0, 5.71, 27.76], [-2.44, 7.13, 27.82], [-0.0, 8.55, 27.76], [2.47, 1.42, 27.69], [-0.85, 7.13, 26.49], [3.34, 0.08, 25.28], [0.87, 1.35, 25.27], [3.2, 2.85, 25.27], [5.74, 1.44, 25.56], [0.82, 4.28, 36.24], [4.95, 8.54, 35.19], [7.39, 1.42, 35.19], [0.01, 2.87, 35.19], [7.41, 4.28, 34.99], [9.06, 1.42, 33.92], [8.24, 2.85, 32.66], [0.82, 1.42, 32.66], [-1.65, 5.71, 32.66], [0.82, 4.28, 32.65], [7.41, 4.28, 31.43], [6.59, 5.7, 30.21], [-0.83, 4.28, 30.21], [6.59, 2.85, 30.21], [9.06, 1.42, 30.21], [0.83, 4.28, 28.99], [9.88, 0.0, 27.76], [7.42, 1.42, 27.77], [-0.02, 2.83, 27.81], [7.41, 4.28, 27.69], [-0.81, 1.45, 26.49], [8.14, 2.83, 25.25], [5.8, 4.37, 25.25], [-1.59, 5.63, 25.26], [0.82, 4.25, 25.56]], "relaxed_positions_A": [[-0.0, 2.85, 6.96], [1.76, 2.92, 7.12], [4.12, 1.3, 7.12], [-0.94, 4.35, 7.12], [2.47, 1.43, 8.03], [2.47, 4.28, 8.37], [3.23, 2.75, 9.37], [3.24, 0.11, 9.37], [0.94, 1.42, 9.37], [-0.0, 2.85, 10.23], [2.47, 1.43, 10.8], [-0.76, 1.54, 11.64], [-0.76, 4.17, 11.64], [1.52, 2.85, 11.64], [2.47, 4.28, 12.59], [0.0, 2.85, 12.97], [0.76, 1.32, 13.91], [3.23, 2.96, 13.91], [0.95, 4.28, 13.91], [2.47, 1.43, 14.86], [2.47, 4.28, 15.24], [1.71, 0.11, 16.19], [1.71, 2.74, 16.19], [3.99, 1.43, 16.19], [0.0, 2.85, 17.13], [2.47, 1.43, 17.51], [0.76, 4.17, 18.46], [0.76, 1.54, 18.46], [-1.52, 2.85, 18.46], [2.47, 4.28, 19.41], [0.0, 2.87, 19.77], [1.7, 2.93, 20.76], [4.16, 1.34, 20.76], [-0.93, 4.29, 20.75], [2.47, 1.43, 21.83], [2.48, 4.28, 21.98], [3.15, 2.85, 23.1], [3.37, 0.13, 23.1], [0.91, 1.29, 23.1], [0.13, 2.99, 23.34], [-2.47, 7.14, 6.96], [-0.71, 7.2, 7.12], [1.64, 5.58, 7.12], [1.54, 0.07, 7.12], [-0.0, 5.71, 8.03], [4.94, 0.0, 8.37], [0.76, 7.03, 9.37], [0.77, 4.39, 9.37], [-1.53, 5.7, 9.37], [-2.47, 7.13, 10.23], [-0.0, 5.71, 10.8], [-3.23, 5.82, 11.64], [-3.23, 8.45, 11.64], [-0.95, 7.13, 11.64], [0.0, 8.56, 12.59], [-2.47, 7.13, 12.97], [-1.71, 5.6, 13.91], [0.76, 7.24, 13.91], [-1.52, 8.56, 13.91], [0.0, 5.71, 14.86], [0.0, 8.56, 15.24], [-0.76, 4.39, 16.19], [-0.76, 7.02, 16.19], [1.52, 5.71, 16.19], [-2.47, 7.13, 17.13], [0.0, 5.71, 17.51], [-1.71, 8.45, 18.46], [-1.71, 5.82, 18.46], [-3.99, 7.13, 18.46], [-0.0, 8.56, 19.41], [-2.49, 7.13, 19.77], [-0.8, 7.24, 20.72], [1.7, 5.64, 20.74], [1.56, 0.0, 20.76], [-0.03, 5.76, 21.77], [-0.0, 8.55, 21.98], [0.65, 7.1, 23.12], [0.88, 4.57, 22.93], [-1.54, 5.66, 23.07], [-2.66, 7.17, 23.34], [4.94, 2.85, 6.96], [6.7, 2.92, 7.12], [9.06, 1.3, 7.12], [4.01, 4.35, 7.12], [7.41, 1.43, 8.03], [7.41, 4.28, 8.37], [8.17, 2.75, 9.37], [8.18, 0.11, 9.37], [5.89, 1.42, 9.37], [4.94, 2.85, 10.23], [7.41, 1.43, 10.8], [4.18, 1.54, 11.64], [4.18, 4.17, 11.64], [6.46, 2.85, 11.64], [7.41, 4.28, 12.59], [4.94, 2.85, 12.97], [5.7, 1.32, 13.91], [8.17, 2.96, 13.91], [5.89, 4.28, 13.91], [7.41, 1.43, 14.86], [7.41, 4.28, 15.24], [6.65, 0.11, 16.19], [6.65, 2.74, 16.19], [8.94, 1.43, 16.19], [4.94, 2.85, 17.13], [7.41, 1.43, 17.51], [5.7, 4.17, 18.46], [5.7, 1.54, 18.46], [3.42, 2.85, 18.46], [-2.47, 4.28, 19.42], [4.95, 2.84, 19.77], [6.65, 2.94, 20.76], [-0.75, 1.36, 20.72], [4.02, 4.25, 20.72], [7.47, 1.43, 21.77], [7.42, 4.28, 22.04], [8.14, 2.79, 23.07], [8.3, 0.16, 23.12], [5.98, 1.22, 22.93], [5.01, 2.68, 23.34], [2.47, 7.14, 6.96], [4.23, 7.2, 7.12], [6.59, 5.58, 7.12], [6.48, 0.07, 7.12], [4.94, 5.71, 8.03], [9.89, 0.0, 8.37], [5.7, 7.03, 9.37], [5.71, 4.39, 9.37], [3.42, 5.7, 9.37], [2.47, 7.13, 10.23], [4.94, 5.71, 10.8], [1.71, 5.82, 11.64], [1.71, 8.45, 11.64], [3.99, 7.13, 11.64], [4.94, 8.56, 12.59], [2.47, 7.13, 12.97], [3.23, 5.6, 13.91], [5.7, 7.24, 13.91], [3.42, 8.56, 13.91], [4.94, 5.71, 14.86], [4.94, 8.56, 15.24], [4.18, 4.39, 16.19], [4.18, 7.02, 16.19], [6.46, 5.71, 16.19], [2.47, 7.13, 17.13], [4.94, 5.71, 17.51], [3.23, 8.45, 18.46], [3.23, 5.82, 18.46], [0.95, 7.13, 18.46], [4.95, 8.56, 19.41], [2.47, 7.13, 19.75], [4.15, 7.22, 20.73], [6.64, 5.61, 20.76], [1.56, 8.55, 20.74], [4.91, 5.66, 21.77], [-0.01, 0.01, 21.98], [5.49, 7.04, 22.93], [5.75, 4.4, 23.07], [3.4, 5.57, 23.12], [2.47, 7.13, 23.22], [5.76, 7.13, 36.22], [4.95, 2.83, 35.17], [2.44, 4.28, 35.17], [4.95, 5.73, 35.17], [2.47, 7.13, 34.97], [4.12, 4.28, 33.9], [3.29, 5.7, 32.64], [5.76, 4.28, 32.64], [3.29, 8.56, 32.64], [5.76, 7.13, 32.63], [2.47, 7.13, 31.41], [1.65, 8.56, 30.19], [4.12, 7.13, 30.19], [1.65, 5.7, 30.19], [4.12, 4.28, 30.19], [5.77, 7.13, 28.96], [4.93, 2.89, 27.77], [2.49, 4.28, 27.75], [4.94, 5.7, 27.74], [2.47, 7.13, 27.7], [4.12, 4.27, 26.45], [3.28, 5.74, 25.2], [0.86, 7.13, 25.2], [8.22, -0.04, 25.2], [-4.08, 7.13, 25.5], [5.76, 1.42, 36.22], [0.01, 5.68, 35.17], [-2.5, 7.13, 35.17], [4.95, 0.02, 35.17], [2.47, 1.42, 34.97], [-0.83, 7.13, 33.9], [-1.65, 8.56, 32.64], [0.82, 7.13, 32.64], [3.29, 2.85, 32.64], [5.76, 1.42, 32.63], [2.47, 1.42, 31.41], [1.65, 2.85, 30.19], [4.12, 1.42, 30.19], [-3.3, 8.56, 30.19], [-0.83, 7.13, 30.19], [5.77, 1.43, 28.96], [-0.01, 5.71, 27.74], [-2.43, 7.14, 27.77], [-0.0, 8.54, 27.75], [2.47, 1.43, 27.68], [-0.84, 7.13, 26.45], [3.34, 0.06, 25.18], [0.86, 1.36, 25.19], [3.23, 2.86, 25.18], [5.74, 1.46, 25.5], [0.82, 4.28, 36.22], [4.95, 8.54, 35.17], [7.39, 1.42, 35.17], [0.01, 2.87, 35.17], [7.41, 4.28, 34.97], [9.06, 1.43, 33.9], [8.24, 2.85, 32.64], [0.82, 1.42, 32.64], [-1.65, 5.71, 32.64], [0.82, 4.28, 32.63], [7.41, 4.28, 31.41], [6.59, 5.7, 30.19], [-0.83, 4.28, 30.19], [6.59, 2.85, 30.19], [9.06, 1.42, 30.19], [0.82, 4.28, 28.96], [9.87, 0.01, 27.75], [7.42, 1.42, 27.74], [-0.02, 2.82, 27.77], [7.41, 4.28, 27.67], [-0.82, 1.44, 26.45], [8.19, 2.84, 25.15], [5.78, 4.32, 25.15], [-1.62, 5.67, 25.15], [0.81, 4.24, 25.49]], "largest_force_eV_per_A": 0.16}, "notes_on_the_results": {"warnings": ["The slab of Cr₂O₃ carries a field, by which its levels are put 0.15 eV lower at the interface than in its middle. The values are less sure for that.", "Of Cr₂O₃'s 64 moments, 1 collapsed in the joined cell. No other order was tried, and the values belong to those states.", "Relaxation hadn't settled in the joined cell (0.16 eV/Å)."]}, "run_times": ["structure search with the learned potential PET-MAD and D3 (235 atoms): 524 s on 16 vCPUs (AMD EPYC).", "r²SCAN+rVV10 potentials and edges of a bulk crystal in our DFT code (10 atoms): 21 s on 16 vCPUs (AMD EPYC).", "HSE06 band edges of a bulk crystal in our DFT code (10 atoms): 43 s on 16 vCPUs (Intel Xeon).", "r²SCAN+rVV10 relaxation of a slab in our DFT code (235 atoms): 4,529 s on 60 vCPUs (Intel Xeon).", "r²SCAN+rVV10 relaxation of a slab in our DFT code (235 atoms): 29,591 s on 16 vCPUs (Intel Xeon).", "r²SCAN+rVV10 relaxation of a slab in our DFT code, 4 runs (75 to 235 atoms): 69 to 3,639 s each on 16 vCPUs (Intel Xeon).", "r²SCAN+rVV10 single point of a slab in our DFT code (235 atoms): 23,337 s on 16 vCPUs (Intel Xeon).", "r²SCAN+rVV10 single point of a slab in our DFT code, 3 runs (75 to 160 atoms): 28 to 234 s each on 16 vCPUs (Intel Xeon).", "r²SCAN+rVV10 relaxation of a slab in our DFT code, with no result: 13,201 s on 60 vCPUs (Intel Xeon).", "a step, with no result as it passed its time limit, 2 runs: 36,004 s each on 16 vCPUs (Intel Xeon)."]}